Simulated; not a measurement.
{"formula": "Rb2Ag2SiS4", "space_group": "C2/c", "property": "band gap", "method": {"name": "HSE06, without phonons or spin–orbit coupling, but for the values that name the coupling", "program": "dft", "known_error": "In our tests on 80 compounds of Cu or Ag, HSE06 missed the measured gap by 0.35 eV on average, and was usually too narrow."}, "notes": ["HSE06's band edges were sought on its k-mesh, at points where the ground state's bands lie at or near their edges, and where its own levels pointed to a narrower gap. So a place that symmetry doesn't fix is usually taken from those bands, and is only rough.", "Coordinates of k are in the reciprocal axes of the conventional cell."], "structure": {"cell": {"a": 7.371, "b": 21.81, "c": 6.295, "beta": 115.83}, "sites": [["Rb", "4e", 0, 0.0587, 0.25], ["Rb", "4e", 0, 0.808, 0.25], ["Ag", "4e", 0, 0.3186, 0.25], ["Ag", "4e", 0, 0.4646, 0.25], ["Si", "4e", 0, 0.6229, 0.25], ["S", "8f", 0.1971, 0.3213, 0.6637], ["S", "8f", 0.1995, 0.4327, 0.0393]], "relaxed_in": "r²SCAN+rVV10", "starting_structure": "a guess, made by putting other elements into another crystal's structure, and relaxing or resizing it with learned potentials"}, "values": {"band_gap_eV": 3.53, "gap_type": "indirect", "valence_top_at": "near k = (0.47, 1, −0.15)", "conduction_bottom_at": "Γ", "least_direct_gap_eV": 3.64, "least_direct_gap_at": "Γ", "band_gap_with_spin_orbit_eV": 3.52}, "ground_state": {"method": "r²SCAN+rVV10", "program": "dft", "energy_above_hull_meV_per_atom": 0, "band_gap_eV": 2.85, "magnetic_order": "none"}, "notes_on_the_results": {"notes": ["The gap with spin–orbit coupling is HSE06's, less the 0.01 eV that the coupling takes from the gap in r²SCAN on this structure."]}, "run_times": {"this_property": ["HSE06 single point with band energies (18 atoms, 24 k-points, bands at 3 k-points): 18 s on 16 vCPUs (AMD EPYC).", "r²SCAN single point (18 atoms, 24 k-points): 14 s on 4 vCPUs (Intel Xeon).", "r²SCAN single point (18 atoms, 90 k-points): 9 s on 16 vCPUs (Intel Xeon).", "r²SCAN single point with band energies (18 atoms, 24 k-points, bands at 81 k-points): 17 s on 16 vCPUs (Intel Xeon).", "r²SCAN single point with band energies, 2 runs (18 atoms, 24 k-points, bands at 15 k-points): 21 to 32 s each on 4 vCPUs (Intel Xeon).", "r²SCAN+SOC single point with band energies (18 atoms, 24 k-points, with a search for the band edges over many further k-points): 27 s on 16 vCPUs (Intel Xeon).", "Together these used 23 vCPU-minutes.", "Of these, the runs added for a study of the band edges with spin–orbit coupling (methods run: r²SCAN, r²SCAN+SOC) used 19 vCPU-minutes.", "A calculation may also rest on runs that weren't added for it."]}}